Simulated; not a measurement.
{"property": "local vibrational modes of a defect", "host": "wurtzite ZnO", "formula": "ZnO", "defect": "N on a site of O paired with a vacancy of Zn", "symbol": "N_O–v_Zn", "charge": "+1", "space_group_of_the_host": "P6_3mc", "series": ["Local modes of N on a site of O paired with another defect, in wurtzite ZnO", "Local modes of N_O–v_Zn in wurtzite ZnO, by charge", "Local modes of N_O–v_Zn(+1) across hosts"], "method": "Every value is calculated by DFT, and not measured, in the plane-wave PAW program VASP 6.6.1, and is in the meta-GGA r²SCAN unless it's under another method's name. The cell has 72 sites, on the lattice of r²SCAN in our DFT code, with one mean-value k-point, a cutoff of 500 eV and the PAW files N_GW_new, O_GW_new and Zn_GW. Its charge has a uniform background, and its forces no correction for that. Each run began with a rough one in PBEsol, from neutral atoms, whose mismatch in charge can set off a BRMIX warning there. The form and spin that it starts from were the lowest at this charge in HSE06, in a search of many sites, shapes and spins in our DFT code, on an earlier build, in which this charge is stable for some Fermi levels. That leaves out states whose carrier spreads into the host's bands. Such a search misses a lower form in about 4% of cases. r²SCAN relaxed that start, and moved the light atom (N#1) by ±0.02 Å along three axes. The other force constants began as the perfect supercell's in r²SCAN, with guessed springs for new bonds. Those that a local mode needs were then calculated, by further moves along it, until at least 95% of it lay along calculated moves. That analysis is by our own code. To compare methods, the screened hybrid HSE06 and the GGAs PBEsol and RPBE were each set to relax the defect in that cell, and to move it there along the highest of those modes, up to three (only the highest of a degenerate set), allowing for a small change in their shape. All keep that one lattice. Each method's own would change its values. There is no dispersion term, spin–orbit coupling, temperature or zero-point expansion of the lattice.", "lab_check": "For modes of heavier atoms, r²SCAN passed a check against 45 measured lines in semiconductors, with none in an oxide. It found no mode for one. Its harmonic values of the rest were 2.0% off on average and 9% at worst, and its changes between defects in one host were 8% off, with the right sign in 269 of the 270 that were over 3%. HSE06 was about 2% off, and PBEsol and RPBE 3 to 4% too low. Over both H and heavier atoms, 45 isotope shifts were 4.6% off. Most of the measured lines were read in abstracts, reviews and tables, and no mode in a gap of the host's bands was among them.", "known_error": "In 95 defects in oxides, nitrides and other crystals with wide gaps, a cell of about twice this size changed local modes by 0.5% on average and 2.6% at most, but for one that relaxed otherwise. A 2×2×2 k-mesh changed those of about 120 defects by 0.2% on average and 3% at most. Harder PAW files at 950 eV changed 115 defects' modes by 0.5% on average and 7% at most. Moving every atom changed three defects' by at most 0.2%. A mode near a band's edge can count as local in one cell and not in another, and one can be missed if it's weakly localised, above all in a gap, or if it lies mostly on a displaced neighbour. Under 1,000 cm⁻¹ HSE06's values, which come from its forces, are now and then rough. ", "definitions": "A local mode here lies outside the perfect crystal's phonon bands (over 1% above their top, or in a gap and 2.5% clear of them), and has at least 30% of its kinetic energy on the light atoms and their neighbours. The defect's other atoms may have modes of their own, which are given apart, and only where they were calculated and lie over 2% above the bands. The point group is that of the atoms within about 3 Å of the defect, to 0.05 Å. Modes that it makes degenerate are given as one, at their mean, since the cell's shape and its k-points can split them, and can lower the point group too. Wavenumbers are harmonic unless they're called anharmonic, and are for each element's commonest isotope. Whether a mode shows in infrared absorption or Raman scattering isn't calculated. A light atom's force constants and own wavenumbers are with every other atom held, along its three principal axes, and aren't lines of a spectrum. Its quartiles are those of the wavenumbers among which its kinetic energy along that axis is shared once all atoms move. Inside the host's bands these are rough, since they rest mostly on the perfect crystal's force constants, and are no sharp lines. A small v is a vacancy.", "notes": ["The defect's name may not fit its relaxed structure. The values are those of the structure that is given.", "In its shape's description a list of an atom's neighbours stops at twelve, so more can lie within its range of lengths."], "structure_in_r²SCAN": {"shape": "One O lies 0.85 Å from a 4-fold site of Zn, with 1 N at 1.24 Å, 6 Zn at 2.68 to 3.40 Å and 5 O at 2.76 to 3.42 Å. One N lies on a 4-fold site of O, with 1 O at 1.24 Å and 3 Zn at 2.13 to 2.18 Å. A 4-fold site of O is empty, 1.90 Å from the O and 3.04 Å from the N. Those two atoms are 1.24 Å apart.", "point_group": "C1", "atoms_Å": {"N#1": "0.000 0.000 0.000", "O#2": "-1.169 0.248 0.332", "Zn#3": "1.730 1.023 0.701", "Zn#4": "0.235 -2.000 0.714", "Zn#5": "0.168 0.064 -2.173", "Zn#6": "-3.006 0.104 -2.527", "O#7": "-1.385 1.045 -2.755"}, "largest_force_left_eV/Å": 0.01}, "electrons_in_r²SCAN": {"net_spin_μB": 2, "moments_in_the_atoms'_spheres_μB": {"N#1": 0.62, "O#2": 0.75, "Zn#3": 0.05, "Zn#4": 0.05, "Zn#5": 0.05}, "least_gap_within_one_spin_at_the_k_point_eV": 1.9, "energies_of_other_net_spins_above_it_unrelaxed_eV": {"0 μB, with every electron paired (opposed spins weren't tried, and may lie lower)": 1.02, "4 μB": 2.16}}, "top_of_the_host's_phonon_bands_in_r²SCAN": "584 cm⁻¹, from the force constants of a perfect cell of 140 sites. Those lack the long-range field of the longest longitudinal optical waves, which may lie higher, or in a gap. Without that field a gap among the optical bands can also close, and a mode in it then isn't listed.", "local_modes": [{"r²SCAN_wavenumber_cm⁻¹": 1477, "degeneracy": 1, "lies": "153% above the host's phonon bands", "motion": "It mainly stretches O#2–N#1.", "shares_of_its_kinetic_energy": {"N#1": 0.52, "O#2": 0.48}, "moves_for_a_longest_of_1": {"N#1": "0.94 -0.19 -0.27", "O#2": "-0.84 0.18 0.24"}, "changes_of_bonds_with_those_moves": {"N#1–O#2": 1.89, "N#1–Zn#3": -0.59, "N#1–Zn#4": -0.19, "N#1–Zn#5": -0.33}, "direction_of_N#1's_move": "75° from the c axis", "isotopes_in_r²SCAN": [{"change": "¹⁵N in place of ¹⁴N at N#1", "wavenumber_cm⁻¹": 1451, "shift_cm⁻¹": -25.8}, {"change": "¹⁸O in place of ¹⁶O at O#2", "wavenumber_cm⁻¹": 1437, "shift_cm⁻¹": -39.8}], "by_method_cm⁻¹": {"r²SCAN": 1477, "HSE06": 1605, "PBEsol": 1436, "RPBE": 1402}, "methods'_range_as_%_of_their_mean": 13.7}, {"r²SCAN_wavenumber_cm⁻¹": 342, "degeneracy": 1, "lies": "in the gap between the host's phonon bands, from 269 to 379 cm⁻¹", "shares_of_its_kinetic_energy": {"N#1": 0.8, "O#2": 0.05, "Zn#3": 0.02}, "moves_for_a_longest_of_1": {"N#1": "-0.30 -0.89 -0.34", "O#2": "0.05 0.19 0.12", "Zn#3": "0.02 0.06 0.04", "Zn#4": "0.01 0.06 0.00"}, "changes_of_bonds_with_those_moves": {"N#1–Zn#3": 0.84, "N#1–Zn#4": -0.75, "N#1–Zn#5": -0.3}, "direction_of_N#1's_move": "70° from the c axis", "isotopes_in_r²SCAN": [{"change": "¹⁵N in place of ¹⁴N at N#1", "no_value": "It then mixes with other modes, or no longer counts as local."}, {"change": "¹⁸O in place of ¹⁶O at O#2", "wavenumber_cm⁻¹": 341, "shift_cm⁻¹": -0.8}], "by_method_cm⁻¹": {"r²SCAN": 342, "HSE06": 336, "PBEsol": 356, "RPBE": 358}, "methods'_range_as_%_of_their_mean": 6.1}, {"r²SCAN_wavenumber_cm⁻¹": 313, "degeneracy": 1, "lies": "in the gap between the host's phonon bands, from 269 to 379 cm⁻¹", "shares_of_its_kinetic_energy": {"N#1": 0.71, "O#7": 0.08, "Zn#4": 0.03, "O#2": 0.02, "Zn#5": 0.02}, "moves_for_a_longest_of_1": {"N#1": "0.22 -0.43 0.87", "O#2": "0.01 -0.02 -0.17", "Zn#4": "-0.02 0.07 -0.05", "Zn#5": "-0.05 0.04 -0.05", "Zn#6": "0.04 0.03 -0.01", "O#7": "0.02 -0.01 0.31"}, "changes_of_bonds_with_those_moves": {"N#1–Zn#3": -0.29, "N#1–Zn#4": -0.81, "N#1–Zn#5": 0.92}, "direction_of_N#1's_move": "29° from the c axis", "isotopes_in_r²SCAN": [{"change": "¹⁵N in place of ¹⁴N at N#1", "wavenumber_cm⁻¹": 305, "shift_cm⁻¹": -7.7}, {"change": "¹⁸O in place of ¹⁶O at O#7", "wavenumber_cm⁻¹": 311, "shift_cm⁻¹": -1.9}], "by_method_cm⁻¹": {"r²SCAN": 313, "HSE06": 304, "PBEsol": 320, "RPBE": 343}, "methods'_range_as_%_of_their_mean": 12.1}], "light_atoms_in_r²SCAN": [{"atom": "N#1", "neighbours_Å": {"O#2": 1.241, "Zn#3": 2.129, "Zn#4": 2.136, "Zn#5": 2.181}, "principal_axes": [{"axis": "-0.94 0.19 0.26", "force_constant_eV/Å²": 59.5, "own_wavenumber_cm⁻¹": 1075, "quartiles_cm⁻¹": [180, 1480, 1480]}, {"axis": "0.28 0.90 0.33", "force_constant_eV/Å²": 6.01, "own_wavenumber_cm⁻¹": 342, "quartiles_cm⁻¹": [340, 340, 340]}, {"axis": "0.17 -0.39 0.90", "force_constant_eV/Å²": 5.3, "own_wavenumber_cm⁻¹": 321, "quartiles_cm⁻¹": [310, 310, 310]}]}], "bonds_by_method_Å": {"N#1–O#2": {"r²SCAN": 1.241, "HSE06": 1.225, "PBEsol": 1.245, "RPBE": 1.251}}, "host_crystal": {"primitive_cell_Å": ["3.2354 0.0000 0.0000", "-1.6177 2.8020 0.0000", "0.0000 0.0000 5.2115"], "supercell_matrices": {"72 sites": [[-1, -3, -1], [1, 3, -1], [3, 0, -1]]}}, "run_times": ["r²SCAN relaxation, force constants and local modes, in VASP, in the small cell (71 atoms): 7,374 s on 16 vCPUs (AMD EPYC).", "HSE06 relaxation and displacements, in VASP, in the small cell (71 atoms): 7,264 s on 32 vCPUs (AMD EPYC).", "PBEsol relaxation and displacements, in VASP, in the small cell (71 atoms): 1,499 s on 16 vCPUs (AMD EPYC).", "RPBE relaxation and displacements, in VASP, in the small cell (71 atoms): 1,733 s on 16 vCPUs (AMD EPYC).", "r²SCAN single point at another spin, in VASP, in the small cell, 2 runs (71 atoms): 153 to 313 s each on 16 vCPUs (AMD EPYC)."]}